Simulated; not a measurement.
{"formula": "HfV2Ru5B2", "space_group": "P4/mbm", "property": "Bader charges", "method": {"name": "r²SCAN, with Bader's analysis of the density", "program": "our DFT code", "known_error": "In our tests on over 100 crystals, our DFT code's and VASP's mean charges of an element differed by 0.01 e in the median, and by about 0.3 e at most, in perchlorates, where our DFT code's match a calculation with all the electrons."}, "notes": ["Sites are numbered by element in the order of the structure's list, and are given only where an element's atoms differ by 0.05 e or more.", "A Bader charge is not an oxidation state: in a salt it's usually smaller, and in an alloy it also counts how the atoms share the space.", "Our own script averages the atoms' charges, and gives any maximum of the density on a bond between two like atoms of a non-metal or metalloid to those atoms.", "Electrons between the atoms, as in an electride, count as an atom's unless the density has a maximum there.", "The values leave out spin–orbit coupling.", "The remaining notes are on the crystal's structure and ground state.", "r²SCAN can give a metal moments that are too large, or that the real one lacks, and can choose the wrong order."], "caution": "The crystal's structure or ground state is in some doubt; see the notes after the results.", "values": {"mean_charges_e": {"Hf": 1.46, "V": 1.22, "Ru": -0.71, "B": -0.17}, "charges_of_unlike_sites_e": {"Ru1": -0.46, "Ru2": -0.78}, "mean_basin_volumes_Å3": {"Hf": 11.6, "V": 10.5, "Ru": 16.4, "B": 7.1}}, "structure": {"cell": {"a": 9.29, "c": 2.985}, "sites": [["Hf", "2a", 0, 0, 0], ["V", "4g", 0.1773, 0.6773, 0], ["Ru", "2c", 0, 0.5, 0.5], ["Ru", "8j", 0.0757, 0.2195, 0.5], ["B", "4g", 0.3784, 0.8784, 0]], "relaxed_in": "r²SCAN", "starting_structure": "a guess, made by putting other elements into a known structure and scaling its cell"}, "ground_state": {"method": "r²SCAN", "program": "our DFT code", "energy_above_hull_meV_per_atom": 205, "magnetic_order": "antiferromagnetic", "kind_of_order_is_decided_in_this_method": false}, "notes_on_the_results": {"notes": ["The remaining notes are on the crystal's structure and ground state.", "The magnetic order is undecided, since the lowest states are too close to rank with confidence."]}, "run_times": {"this_property": ["Our DFT code, r²SCAN single point with Bader charges (20 atoms, 352 k-points, spin-polarised): 4.7 min on 16 vCPUs (Intel Xeon)."]}}